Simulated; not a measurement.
{"formula": "Ag6(BO4)(SO4)", "space_group": "I4_1/amd", "property": "orbital make-up of the electronic states", "method": {"name": "r²SCAN, with Löwdin's projections of the states", "program": "our DFT code", "known_error": "In our tests on 61 crystals, our DFT code and VASP agreed within 0.05 eV on a centre and 1 point on a share nine times in ten, but another choice of orbitals often changes a share by 10 to 60% of itself, and typically moves a centre by 0.1 eV, or by 0.3 for an early metal's d and 0.7 for a metal's p."}, "notes": ["Our DFT code projects the states on free atoms' orbitals, made orthogonal by Löwdin's method, and our own script averages over energy, so counts and shares are approximate.", "A shell's centre is the mean energy of the middle 80% of its filled states, over all its element's atoms, and its marks are the means around their 10% and 90% points. Its count includes its share of the bonds, so a formally empty shell has one too.", "What a shell has below the lowest energy that is counted, as in the 2s bands of N, O and F, is left out, so its count can be short.", "Energies are from the Fermi level, and states are counted down to −12 eV. A shell may have gaps between its marks, so its centre is a mean and needn't be a level. Weight in a distant band can pull a mark far out, and the centre too.", "Densities of states are of both spins, and are converged to about 5%, except beside narrow peaks and in dips. Those at the Fermi level are averaged over about 0.1 eV, so beside a steep edge they take in its tail.", "The rest of the states lies in shells that aren't named, such as most elements' outer s, or in no orbital, as between the atoms. Most metals' empty p shells aren't projected on, so their neighbours' counts and shares take in part of that weight."], "caution": "The crystal's structure or ground state is in some doubt; see the notes after the results.", "values": {"filled_shells": {"Ag 4d": {"electrons_per_atom": 9.8, "centre_eV": -3.14, "lower_mark_eV": -4.9, "upper_mark_eV": -1.6}, "B 2p": {"electrons_per_atom": 1.0, "centre_eV": -5.99, "lower_mark_eV": -6.8, "upper_mark_eV": -2.8}, "S 3p": {"electrons_per_atom": 1.2, "centre_eV": -8.14, "lower_mark_eV": -8.6, "upper_mark_eV": -5.3}, "O 2p": {"electrons_per_atom": 4.9, "centre_eV": -4.41, "lower_mark_eV": -7.9, "upper_mark_eV": -1.3}}, "states_at_the_fermi_level_per_eV_per_atom": 0.28, "mean_states_per_eV_per_atom_in_ranges_from_the_fermi_level": {"−1.5 to 0 eV": 0.37, "−0.3 to 0 eV": 0.26, "0 to 0.3 eV": 0.18, "0 to 1.5 eV": 0.068}, "shares_at_the_fermi_level_percent": {"O 2p": 49, "Ag 4d": 44, "the rest": 7}, "states_at_the_fermi_level_per_eV_per_atom_of_its_element": {"Ag 4d": 0.33, "B 2p": 0.003, "S 3p": 0.01, "O 2p": 0.27}}, "structure": {"origin_choice": 2, "cell": {"a": 6.911, "c": 16.885}, "sites": [["Ag", "8e", 0, 0.25, 0.1143], ["Ag", "16f", 0.1954, 0, 0], ["B", "4a", 0, 0.75, 0.125], ["S", "4b", 0, 0.25, 0.375], ["O", "16h", 0, 0.0717, 0.8255], ["O", "16h", 0, 0.0752, 0.4258]], "relaxed_in": "r²SCAN", "starting_structure": "a guess, made by putting other elements into another crystal's structure, and relaxing or resizing it with learned potentials"}, "ground_state": {"method": "r²SCAN", "program": "our DFT code", "energy_above_hull_meV_per_atom": 0, "magnetic_order": "none"}, "notes_on_the_results": {"notes": ["Within 1.5 eV of the Fermi level the density of states, per eV and atom and averaged over about 0.1 eV, is highest (0.94) at the lower end of that range. Within 1.5 eV of the Fermi level it is lowest (0.006) at +0.60 eV.", "The remaining notes are on the crystal's structure and ground state.", "By the formula's charges, there are holes on its Ag or its anions, which r²SCAN may spread too far. So the real crystal may have moments or a gap, as most other salts with such holes do in our calculations."]}, "run_times": {"this_property": ["Our DFT code, r²SCAN single point with density of states (32 atoms, 6×6×6 k-mesh, 11×11×11 k-mesh for the density of states): 53 s on 16 vCPUs (AMD EPYC)."]}}